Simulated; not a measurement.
{"series": "Adsorption of CoCp(CO)2 on H-ended (100) faces", "what_changes": "the semiconductor", "about": "These values are gathered from the members' own records, and the series may have further members that aren't given here. A pair of members is compared in the methods that have both. The methods disagree on it if two put it in opposite orders, each by more than any stated margin, and it's otherwise too close to tell if one is within that margin. Signs are counted likewise. A percentage is null where the mean size is within the margin. Agreement between methods doesn't show that they're right.", "quantities": [{"quantity": "adsorption energy, in eV", "methods_and_checks": ["Plane-wave PAW DFT, with one adsorbate in a periodic slab's cell. A learned potential proposed the poses, r²SCAN+rVV10 relaxed the best, and the other functionals took its lowest structure, which they relaxed again on metals and left as it was elsewhere, so another form may be lower in them. Each value is for the lowest structure found in which the adsorbate stays whole, counted from the clean slab and the free adsorbate, and is negative for binding. A member that reacted in every start, or in effect in its lowest structure, is missing. Reactions weren't searched for and no barrier was calculated, so a member with no remark on a lower product may be only metastable too. Members can also differ in their cell, as each one's coverage shows, and unlike surfaces in their slab's thickness and in how fully they're ended."], "members": [{"member": "Si(100)-(2×1), with one H on each dimer atom", "note": "0.8 per nm²; no bond to the surface; its class is unchecked against measurements", "r²SCAN+rVV10": -0.43, "rev-vdW-DF2": -0.39, "RPBE-D3": -0.38, "HSE06-D3": -0.5, "ωB97M-V": -0.5}, {"member": "Si₀.₅Ge₀.₅(100)-(2×1), with one H on each dimer atom", "note": "0.8 per nm²; no bond to the surface; its class is unchecked against measurements", "r²SCAN+rVV10": -0.44, "rev-vdW-DF2": -0.39, "RPBE-D3": -0.39, "HSE06-D3": -0.52, "ωB97M-V": -0.51}, {"member": "Ge(100)-(2×1), with one H on each dimer atom", "note": "0.8 per nm²; no bond to the surface; its class is unchecked against measurements", "r²SCAN+rVV10": -0.46, "rev-vdW-DF2": -0.38, "RPBE-D3": -0.41, "HSE06-D3": -0.54, "ωB97M-V": -0.52}], "agreement": {"margin": 0.05, "all methods": {"on_each_member's_sign": {"agree": 3, "disagree": 0}, "on_each_pair's_order": {"agree": 0, "disagree": 0, "too_close_to_tell": 3}}, "rev-vdW-DF2 against r²SCAN+rVV10": {"on_each_member's_sign": {"agree": 3, "disagree": 0}, "on_each_pair's_order": {"agree": 0, "disagree": 0, "too_close_to_tell": 3}, "mean_difference": 0.0567, "mean_absolute_difference_as_percent_of_the_mean_size": 12.8, "mean_absolute_difference_in_changes_between_members_as_percent_of_their_mean_size": null}, "RPBE-D3 against r²SCAN+rVV10": {"on_each_member's_sign": {"agree": 3, "disagree": 0}, "on_each_pair's_order": {"agree": 0, "disagree": 0, "too_close_to_tell": 3}, "mean_difference": 0.05, "mean_absolute_difference_as_percent_of_the_mean_size": 11.3, "mean_absolute_difference_in_changes_between_members_as_percent_of_their_mean_size": null}, "HSE06-D3 against r²SCAN+rVV10": {"on_each_member's_sign": {"agree": 3, "disagree": 0}, "on_each_pair's_order": {"agree": 0, "disagree": 0, "too_close_to_tell": 3}, "mean_difference": -0.0767, "mean_absolute_difference_as_percent_of_the_mean_size": 17.3, "mean_absolute_difference_in_changes_between_members_as_percent_of_their_mean_size": null}, "ωB97M-V against r²SCAN+rVV10": {"on_each_member's_sign": {"agree": 3, "disagree": 0}, "on_each_pair's_order": {"agree": 0, "disagree": 0, "too_close_to_tell": 3}, "mean_difference": -0.0667, "mean_absolute_difference_as_percent_of_the_mean_size": 15.0, "mean_absolute_difference_in_changes_between_members_as_percent_of_their_mean_size": null}}}]}